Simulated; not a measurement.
{"formula": "Ra2PbO4", "space_group": "I4/mmm", "property": "phonon spectrum", "method": {"name": "harmonic phonons by finite displacements in r²SCAN", "program": "The DFT code for the forces and phonopy 4.13 for the interpolation, with our own scripts for the force constants and sums", "known_error": "In our tests of r²SCAN on insulators without moments, the highest optical frequency at Γ, without any longitudinal shift, was typically 1.3% from the measured one (91 crystals) and the entropy at 298 K 1.2% (62), with nine in ten within about 6 and 4%, but one soft polar mode was 30% too low."}, "notes": ["The force constants are from frozen waves at 10 distinct wavevectors, on a superlattice that is at least 12 Å across.", "The LO–TO splitting is from Born charges and ε∞ found by perturbation theory with r²SCAN.", "The optical frequencies at Γ are without the shift of the longitudinal modes.", "The sums over the modes are given whether or not the crystal survives to each temperature, and leave out anharmonicity and thermal expansion.", "An instability between the calculated wavevectors could be missed, as could a weak one to a uniform strain.", "The Debye temperature is that of a Debye spectrum with the same mean frequency, and can lie far from the usual one, which rests on the sound waves.", "The dispersion's lines are in the reciprocal axes of the conventional cell, and run from Γ up to the wave that doubles the primitive cell. A point with * is interpolated, which is least sure for the lowest branches, and can make a real mode imaginary. At ζ = 0 the longitudinal modes have their shift for that direction.", "Wavevectors q are in the reciprocal axes of the conventional cell.", "The vibrations are calculated without spin–orbit coupling, which can shift them with such heavy atoms.", "The remaining notes are on the crystal's structure and ground state.", "Rough estimates, from structures that learned potentials relaxed, put some other structures of this formula higher, and DFT didn't calculate them.", "Nearly all the compounds of Ra from which the hull is built are copies of like elements' compounds, so a missing competing phase is likelier than usual.", "The gap in r²SCAN is typically 20 to 30% too narrow, by our tests."], "structure": {"cell": {"a": 4.38, "c": 13.673}, "sites": [["Ra", "4e", 0, 0, 0.3558], ["Pb", "2a", 0, 0, 0], ["O", "4c", 0, 0.5, 0], ["O", "4e", 0, 0, 0.1579]], "relaxed_in": "r²SCAN", "starting_structure": "a guess, made by putting other elements into another crystal's structure, with its cell estimated from like compounds, by learned potentials and a fit to DFT's volumes"}, "values": {"has_imaginary_modes": false, "highest_frequency_cm-1": 607, "optical_frequencies_at_gamma_cm-1": [62, 62, 84, 84, 114, 115, 167, 167, 190, 190, 205, 205, 216, 276, 451, 466, 515, 515], "highest_longitudinal_frequency_at_gamma_cm-1": 578, "frequencies_at_zone_boundary_cm-1": {"q = (0, 0, 1)": [35, 35, 52, 52, 84, 84, 84, 99, 112, 177, 177, 181, 181, 206, 206, 213, 327, 495, 515, 515, 517], "q = (1/2, 1/2, 0)": [47, 58, 60, 71, 76, 96, 97, 123, 136, 138, 149, 159, 233, 245, 271, 274, 302, 399, 417, 454, 607], "q = (1/2, 0, 1/2)": [55, 57, 61, 69, 82, 87, 94, 106, 128, 165, 192, 207, 209, 226, 229, 315, 323, 402, 466, 517, 581]}, "dispersion_cm-1": {"(ζ, 0, 0)": {"ζ = 0": [0, 0, 0, 62, 62, 84, 101, 114, 115, 167, 184, 190, 190, 205, 216, 276, 338, 451, 466, 515, 578], "ζ = 1/4*": [38, 38, 60, 64, 67, 83, 95, 108, 143, 152, 175, 196, 202, 216, 230, 298, 331, 442, 453, 516, 579], "ζ = 1/2": [55, 57, 59, 76, 77, 86, 100, 100, 129, 165, 191, 208, 209, 226, 229, 307, 325, 413, 461, 517, 581], "ζ = 3/4*": [51, 51, 52, 61, 84, 92, 98, 102, 131, 144, 188, 190, 202, 215, 233, 254, 328, 431, 478, 514, 576], "ζ = 1": [35, 35, 52, 52, 84, 84, 84, 99, 112, 177, 177, 181, 181, 206, 206, 213, 327, 495, 515, 515, 517]}, "(ζ, ζ, 0)": {"ζ = 0": [0, 0, 0, 62, 62, 84, 101, 114, 115, 167, 184, 190, 190, 205, 216, 276, 338, 451, 466, 515, 578], "ζ = 1/8*": [25, 30, 50, 60, 64, 92, 94, 113, 125, 167, 173, 185, 199, 200, 237, 285, 336, 452, 453, 505, 586], "ζ = 1/4": [48, 48, 61, 66, 70, 93, 112, 117, 141, 144, 166, 172, 202, 225, 258, 293, 325, 429, 454, 476, 598], "ζ = 3/8*": [55, 57, 61, 70, 71, 97, 106, 136, 137, 143, 146, 156, 222, 241, 271, 281, 309, 408, 437, 454, 605], "ζ = 1/2": [47, 58, 60, 71, 76, 96, 97, 123, 136, 138, 149, 159, 233, 245, 271, 274, 302, 399, 417, 454, 607]}, "(0, 0, ζ)": {"ζ = 0": [0, 0, 0, 62, 62, 84, 84, 114, 137, 167, 167, 190, 190, 205, 205, 216, 332, 466, 515, 515, 536], "ζ = 1/4*": [11, 11, 26, 61, 61, 84, 84, 112, 135, 168, 168, 189, 189, 206, 206, 216, 331, 469, 515, 515, 535], "ζ = 1/2": [22, 22, 50, 58, 58, 84, 84, 107, 129, 171, 171, 186, 186, 206, 206, 215, 330, 478, 515, 515, 530], "ζ = 3/4*": [31, 31, 54, 54, 72, 84, 84, 102, 119, 174, 174, 183, 183, 206, 206, 214, 328, 488, 515, 515, 522], "ζ = 1": [35, 35, 52, 52, 84, 84, 84, 99, 112, 177, 177, 181, 181, 206, 206, 213, 327, 495, 515, 515, 517]}}, "density_of_states": {"bin_width_cm-1": 40, "percent_of_modes": [1, 20, 16, 11, 10, 10, 4, 5, 3, 1, 4, 6, 3, 0, 3, 1]}, "mean_frequency_cm-1": 214, "mean_frequency_by_element_cm-1": {"Ra": 75, "Pb": 145, "O": 300}, "debye_temperature_of_the_mean_frequency_K": 410, "widest_gap_cm-1": 45, "branch_groups": [{"branches": 17, "range_cm-1": [0, 338], "kinetic_energy_percent": {"O": 48, "Ra": 35, "Pb": 17}}, {"branches": 4, "range_cm-1": [383, 607], "kinetic_energy_percent": {"O": 98}}], "zero_point_energy_meV_per_atom": 39.8, "vibrational_free_energy_meV_per_atom": {"50 K": 39, "100 K": 35, "200 K": 15, "298 K": -14, "600 K": -144, "1000 K": -374}, "vibrational_entropy_J_per_K_mol_atoms": {"50 K": 4.7, "100 K": 12.2, "200 K": 24.1, "298 K": 32.5, "600 K": 48.9, "1000 K": 61.3}, "isochoric_heat_capacity_J_per_K_mol_atoms": {"50 K": 7.8, "100 K": 14.1, "200 K": 19.9, "298 K": 22.2, "600 K": 24.2, "1000 K": 24.6}, "isochoric_specific_heat_at_298_K_J_per_g_K": 0.215, "mean_on_site_force_constant_N_per_m": {"Ra": 90, "Pb": 336, "O": 106}, "rms_displacement_along_one_axis_at_298_K_Å": {"Ra": 0.091, "Pb": 0.065, "O": 0.118}, "rms_displacement_along_one_axis_at_0_K_Å": {"Ra": 0.034, "Pb": 0.027, "O": 0.069}, "rms_displacement_by_axis_at_298_K_Å": {"Ra": {"c": 0.077, "perpendicular to c": 0.097}, "Pb": {"c": 0.07, "perpendicular to c": 0.062}, "O": {"c": 0.114, "perpendicular to c": 0.12}}}, "ground_state": {"method": "r²SCAN", "program": "dft", "energy_above_hull_meV_per_atom": 0, "magnetic_order": "none"}, "notes_on_the_results": {"notes": ["The zone's boundary is listed only where a wave doubles the cell. The softest mode there has 58% of its kinetic energy on Ra and 33% on Pb, and moves the atoms mostly perpendicular to c."]}, "run_times": {"this_property": ["r²SCAN single point, 9 runs (7 atoms, 256 k-points): 10 to 67 s each on 4 vCPUs, summing to 6.2 min.", "r²SCAN single point, 40 runs: from 16 s (14 atoms, 128 k-points) to 2.7 min (28 atoms, 64 k-points) on 16 vCPUs, summing to 33 min.", "r²SCAN DFPT permittivity and Born charges with their ground state (7 atoms, 147 k-points, 256-point k-mesh for the field's response in a reduced basis, 1,728-point k-mesh for the sum of the electric susceptibility): 8.4 min on 4 vCPUs (Intel Xeon).", "phonopy, phonon spectrum and thermal properties from given force constants (7 atoms): 2 s on 4 vCPUs (Intel Xeon).", "phonopy, phonon density of states from given force constants (7 atoms): 2 s on 4 vCPUs (Intel Xeon).", "phonopy, phonon dispersion from given force constants (7 atoms): 1 s on 4 vCPUs (Intel Xeon).", "Together these used 9.8 vCPU-hours."]}}